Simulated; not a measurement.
{"material": "P2₁/m TiS₃(001) on I-43d Bi₄Ge₃O₁₂(100)", "family": "junctions of semiconductors and insulators", "design": {"substrate": "Bi4Ge3O12", "film": "TiS3", "fit": 1}, "method": "One abrupt interface between two stoichiometric slabs in vacuum, at 0 K, with the film strained to the substrate. Indices are on the axes of each space group's standard setting. Each crystal was relaxed beforehand in r²SCAN+rVV10 in VASP. The learned potential PET-MAD ranked its faces and endings, and with D3 chose the arrangement, and but for magnetic metals and some other magnets set the film's thinning and inner displacements and each slab's far face, which DFT holds as they are. r²SCAN+rVV10 in our DFT code (PAW, 480 eV, dipole correction) relaxed up to 6 Å on each side of the interface, and the same atoms of each slab alone, for up to three pairs of endings. The values are those of the pair with the highest work of separation less the cost of its two cuts, which is the potential's less what the bare slabs gain in DFT. Band edges are those of the unstrained bulk crystals in HSE06, plus any spin–orbit shift, lined up by the atoms' potentials in each slab's middle, and followed to the interface along any field there. The spin–orbit shifts of Bi₄Ge₃O₁₂ are HSE06's own, on that build. They're how far the whole zone's edges move, against the mean potential, when the coupling is turned on.", "check_against_measurements": {"summary": "The valence offsets were compared with published measurements on 103 pairs, whatever face was measured, and the conduction offsets on 40, many of them derived from measured gaps. They were 0.91 and 0.93 eV off (root mean square). Half of the valence offsets were within 0.38 eV, but 19 missed by over 1 eV, and the worst by 3.9 eV. Sorted afterwards, those with a face that is said to be made neutral by a partly filled plane, or with a warning of a field, did no better than predicting no change, and those with a gap of over 6 eV were about 1.2 eV off. The work and the dipole are unchecked. About a fifth of the library was added after this comparison: most of its magnets, ordered alloys and semimetals, every crystal of over 24 atoms, and those with Pr, Nd or a noble gas.", "properties": {"valence offset": {"bar": "missed, with a mean error in a change of 0.92 eV, against a bar of 0.35 and 1.76 for predicting no change", "least_change_taken_as_resolved": "0.95 eV"}, "conduction offset": {"bar": "missed, with a mean error in a change of 0.70 eV, against a bar of 0.35 and 1.42 for predicting no change", "least_change_taken_as_resolved": "0.95 eV"}}}, "warnings": ["Only those faces of Bi₄Ge₃O₁₂ that have small cells were tried, so it may have one of lower energy.", "Nothing tests how far the two crystals would react in time, or whether this interface could be grown. Other faces, endings or oxygen contents can give very different values."], "caution": "Some of these results are doubtful; see the notes after them.", "substrate": {"formula": "Bi4Ge3O12", "space_group": "I-43d", "lattice_lengths_A": [10.468, 10.468, 10.468], "face": "(100)", "cells_in_the_ending": 1, "outer_planes_before_relaxing": "O, Ge at 1.3 Å, O₂ at 1.7 Å, Bi₂O₂ at 2.1 Å (the cut goes through a plane of GeO₄, and leaves it partly filled, with O)", "on_the_relaxed_bare_face": "each element's outermost atom lies at a depth of 0.0 Å for O, 1.1 Å for Ge and 1.8 Å for Bi", "hse06_gap_eV": 4.44, "r2scan_rvv10_gap_without_spin_orbit_coupling_eV": 4.15, "spin_orbit_coupling_included": true, "bare_ionisation_energy_eV": 8.22, "bare_electron_affinity_eV": 3.78}, "film": {"formula": "TiS3", "space_group": "P2_1/m", "lattice_lengths_A": [4.988, 3.403, 8.81], "face": "(001)", "cells_in_the_ending": 1, "outer_planes_before_relaxing": "S₂, Ti at 1.5 Å, S at 2.4 Å", "on_the_relaxed_bare_face": "each element's outermost atom lies at a depth of 0.0 Å for S and 1.5 Å for Ti", "note": "The lattice lengths are the unstrained crystal's, and the bare levels the strained film's.", "hse06_gap_eV": 1.09, "r2scan_rvv10_gap_without_spin_orbit_coupling_eV": 0.49, "spin_orbit_coupling_included": false, "bare_ionisation_energy_eV": 5.95, "bare_electron_affinity_eV": 4.87}, "fit": "6 cells of TiS₃(001) on 1 of Bi₄Ge₃O₁₂(100), with [010] along [001], in 109.6 Å² and 277 atoms; the film is strained by +4.9% and +2.5% in the plane and −1.7% along its normal", "values": {"valence_offset_eV": 2.47, "conduction_offset_eV": -0.88, "work_of_separation_J_per_m2": 0.03, "shortest_distance_across_A": 1.6, "interface_dipole_eV": 0.21, "alignment": "straddling (type I), with the lower conduction edge in TiS₃ and the higher valence edge in TiS₃"}, "standard_errors": {}, "definitions": {"valence_offset_eV": "The film's valence edge less the substrate's.", "conduction_offset_eV": "The film's conduction edge less the substrate's.", "work_of_separation_J_per_m2": "The energy to part the interface into two relaxed slabs, with the film still strained.", "shortest_distance_across_A": "The shortest distance between an atom of the substrate and one of the film.", "interface_dipole_eV": "How far joining raises the film's levels against the substrate's, from where a common vacuum level puts them."}, "search": ["the learned potential PET-MAD, with D3's dispersion, relaxed 32 placings, and has a work of separation of 0.21 J/m² for this one", "Bi₄Ge₃O₁₂ ends, before relaxing and in one cell of its face, in O, Ge at 1.3 Å, O₂ at 1.7 Å, Bi₂O₂ at 2.1 Å (the cut goes through a plane of GeO₄, and leaves it partly filled, with O)", "TiS₃ ends, before relaxing and in one cell of its face, in S₂, Ti at 1.5 Å, S at 2.4 Å"], "other_endings": [], "bonding": "shortest distance across 1.60 Å (S–O, the film's atom first); contacts within 1.17 times their covalent radii and 0.7 Å of both atoms' shortest: S–O 0.9 per nm² at 1.60 Å", "structure": {"cell_A": [[10.468, 0.0, 0.0], [0.0, 10.468, 0.0], [0.0, 0.0, 60.48]], "symbols": "O Ge O O O O Bi Bi Ge O O O Bi Bi O O O O Ge Ge O O O O Bi Bi Ge O O O O Bi Bi O O O O Ge Ge O O O O Bi Bi Ge O O O O Bi Bi O O O O Ge Ge O O O O Bi Bi Ge O O O O Bi Bi O O O O Ge Ge O O O O Bi Bi Ge O O O O Bi Bi O O O O Ge Ge O O O O Bi Bi Ge O O O O Bi Bi O O O O Ge Ge O O O O Bi Bi Ge O O O Bi Bi O O O O Ge O S S Ti S S Ti S S S S Ti S S Ti S S S S Ti S S Ti S S S S Ti S S Ti S S S S Ti S S Ti S S S S Ti S S Ti S S S S Ti S S Ti S S S S Ti S S Ti S S S S Ti S S Ti S S S S Ti S S Ti S S S S Ti S S Ti S S S S Ti S S Ti S S S S Ti S S Ti S S S S Ti S S Ti S S S S Ti S S Ti S S S S Ti S S Ti S S S S Ti S S Ti S S S S Ti S S Ti S S", "substrate_atoms": 133, "positions_from_the_learned_potential_A": [[9.67, 2.54, 7.81], [9.35, 2.39, 9.4], [1.53, 1.19, 10.39], [3.26, 8.94, 9.95], [7.12, 9.29, 10.87], [8.3, 1.27, 10.19], [9.12, 9.41, 10.43], [6.04, 0.76, 10.45], [2.52, 10.26, 10.83], [10.04, 3.36, 10.7], [5.94, 2.96, 10.78], [9.26, 7.38, 11.08], [1.59, 3.17, 11.37], [3.13, 7.12, 11.44], [4.11, 5.18, 11.16], [1.28, 5.75, 11.43], [1.41, 9.27, 11.79], [3.94, 0.55, 11.65], [10.34, 6.53, 12.13], [5.18, 4.01, 11.91], [9.27, 10.02, 12.48], [6.51, 0.93, 12.56], [9.12, 5.56, 12.97], [6.5, 4.78, 12.83], [7.01, 6.95, 12.94], [8.54, 3.48, 12.93], [7.82, 0.04, 13.34], [0.58, 7.41, 13.5], [4.26, 3.14, 13.19], [0.4, 3.26, 13.28], [4.77, 7.24, 13.28], [4.32, 0.97, 13.73], [0.82, 9.57, 13.82], [2.17, 1.36, 13.81], [2.98, 9.21, 14.06], [7.2, 9.11, 14.22], [8.5, 1.34, 14.31], [3.91, 7.88, 14.68], [1.31, 2.62, 14.67], [7.11, 6.54, 15.07], [8.59, 3.93, 15.07], [2.21, 3.93, 15.41], [3.02, 6.54, 15.41], [4.36, 4.36, 15.54], [0.88, 6.11, 15.54], [7.85, 5.23, 15.98], [4.83, 8.59, 15.97], [0.4, 1.87, 15.97], [0.74, 8.25, 15.98], [4.49, 2.21, 15.98], [6.97, 8.73, 16.41], [8.73, 1.74, 16.41], [9.16, 10.07, 16.54], [6.54, 0.4, 16.54], [6.54, 4.49, 16.88], [9.16, 5.98, 16.88], [5.23, 1.31, 17.28], [0.0, 9.16, 17.28], [3.93, 4.49, 17.69], [1.31, 5.98, 17.69], [3.93, 0.4, 18.03], [1.31, 10.07, 18.03], [1.74, 1.74, 18.16], [3.49, 8.73, 18.16], [2.62, 5.23, 18.59], [5.98, 2.21, 18.59], [9.73, 8.25, 18.59], [5.64, 8.59, 18.59], [10.07, 1.87, 18.59], [9.59, 6.11, 19.02], [6.11, 4.36, 19.02], [7.45, 6.54, 19.16], [8.25, 3.93, 19.16], [1.87, 3.93, 19.5], [3.36, 6.54, 19.5], [9.16, 2.62, 19.9], [6.54, 7.85, 19.9], [1.87, 1.31, 20.3], [3.36, 9.16, 20.3], [7.45, 9.16, 20.64], [8.25, 1.31, 20.64], [9.59, 9.59, 20.78], [6.11, 0.88, 20.78], [2.62, 10.47, 21.21], [10.07, 3.36, 21.21], [5.64, 7.11, 21.21], [5.98, 3.02, 21.21], [9.73, 7.45, 21.21], [1.74, 3.49, 21.64], [3.49, 6.97, 21.64], [3.93, 4.83, 21.78], [1.31, 5.64, 21.78], [1.24, 9.83, 22.12], [3.93, 0.75, 22.11], [10.46, 6.53, 22.49], [5.24, 3.91, 22.49], [9.12, 9.67, 22.95], [6.56, 0.85, 22.95], [9.17, 5.65, 23.29], [6.42, 4.84, 23.39], [6.97, 7.08, 23.37], [8.86, 3.5, 23.38], [7.83, 0.03, 23.85], [0.75, 7.38, 23.86], [4.55, 3.02, 23.87], [0.51, 3.49, 23.92], [4.82, 7.11, 23.82], [4.39, 0.8, 24.21], [0.85, 9.71, 24.22], [2.18, 1.27, 24.43], [2.97, 9.14, 24.04], [6.89, 9.16, 24.55], [8.87, 1.28, 24.59], [3.88, 8.01, 25.02], [1.41, 2.64, 25.24], [6.91, 6.57, 25.47], [8.58, 3.95, 25.61], [2.54, 3.88, 25.81], [3.1, 6.56, 25.7], [4.7, 4.74, 25.49], [1.07, 5.93, 25.59], [7.7, 5.31, 26.38], [4.54, 9.04, 26.22], [0.37, 2.03, 26.46], [0.85, 7.75, 26.66], [6.64, 9.33, 26.75], [8.65, 1.9, 26.66], [8.93, 9.28, 26.42], [6.7, 0.85, 26.17], [6.33, 4.46, 27.04], [9.04, 6.25, 27.13], [9.68, 7.94, 27.18], [9.69, 8.38, 28.91], [1.97, 7.37, 52.67], [2.0, 0.1, 52.67], [0.24, 1.13, 51.19], [0.24, 8.95, 50.34], [1.99, 1.11, 49.47], [1.99, 8.94, 48.62], [0.24, 9.98, 47.16], [0.25, 7.94, 47.12], [1.97, 0.93, 44.11], [2.0, 9.36, 44.09], [0.24, 10.39, 42.62], [0.24, 7.76, 41.76], [1.99, 10.38, 40.88], [1.99, 7.75, 40.03], [0.24, 8.78, 38.56], [0.25, 1.51, 38.53], [1.97, 10.21, 35.52], [2.0, 8.17, 35.49], [0.24, 9.2, 34.03], [0.26, 1.33, 33.15], [2.0, 9.16, 32.29], [2.0, 1.32, 31.42], [10.42, 7.65, 30.15], [0.27, 0.4, 29.89], [1.97, 2.14, 52.67], [2.0, 5.33, 52.67], [0.24, 6.36, 51.19], [0.24, 3.72, 50.34], [1.99, 6.34, 49.47], [1.99, 3.71, 48.62], [0.24, 4.74, 47.16], [0.25, 2.7, 47.12], [1.97, 6.17, 44.11], [2.0, 4.13, 44.09], [0.24, 5.16, 42.62], [0.24, 2.52, 41.76], [1.99, 5.15, 40.88], [1.99, 2.52, 40.03], [0.24, 3.55, 38.56], [0.25, 6.74, 38.53], [1.97, 4.97, 35.52], [2.0, 2.93, 35.49], [0.24, 3.96, 34.03], [0.25, 6.58, 33.12], [1.99, 3.97, 32.29], [2.16, 6.47, 31.57], [0.23, 2.43, 30.02], [0.32, 5.68, 29.87], [8.95, 7.37, 52.67], [8.97, 0.1, 52.67], [7.22, 1.13, 51.19], [7.22, 8.95, 50.34], [8.97, 1.11, 49.47], [8.97, 8.94, 48.62], [7.22, 9.98, 47.16], [7.22, 7.94, 47.12], [8.95, 0.93, 44.11], [8.98, 9.36, 44.09], [7.22, 10.39, 42.62], [7.22, 7.76, 41.76], [8.97, 10.38, 40.88], [8.97, 7.75, 40.03], [7.22, 8.78, 38.56], [7.22, 1.51, 38.53], [8.95, 10.21, 35.52], [8.98, 8.17, 35.49], [7.22, 9.2, 34.03], [7.22, 1.33, 33.15], [8.95, 9.22, 32.31], [8.98, 1.32, 31.44], [7.11, 7.49, 30.01], [7.25, 0.27, 29.95], [8.95, 2.14, 52.67], [8.97, 5.33, 52.67], [7.22, 6.36, 51.19], [7.22, 3.72, 50.34], [8.97, 6.34, 49.47], [8.97, 3.71, 48.62], [7.22, 4.74, 47.16], [7.22, 2.7, 47.12], [8.95, 6.17, 44.11], [8.98, 4.13, 44.09], [7.22, 5.16, 42.62], [7.22, 2.52, 41.76], [8.97, 5.15, 40.88], [8.97, 2.52, 40.03], [7.22, 3.55, 38.56], [7.22, 6.74, 38.53], [8.95, 4.97, 35.52], [8.98, 2.93, 35.49], [7.22, 3.96, 34.03], [7.18, 6.53, 33.23], [8.96, 3.95, 32.3], [8.83, 6.44, 31.53], [7.21, 2.32, 29.93], [7.22, 5.45, 29.98], [5.46, 7.37, 52.67], [5.48, 0.1, 52.67], [3.73, 1.13, 51.19], [3.73, 8.95, 50.34], [5.48, 1.11, 49.47], [5.48, 8.94, 48.62], [3.73, 9.98, 47.16], [3.73, 7.94, 47.12], [5.46, 0.93, 44.11], [5.49, 9.36, 44.09], [3.73, 10.39, 42.62], [3.73, 7.76, 41.76], [5.48, 10.38, 40.88], [5.48, 7.75, 40.03], [3.73, 8.78, 38.56], [3.73, 1.51, 38.53], [5.46, 10.21, 35.52], [5.49, 8.17, 35.49], [3.73, 9.2, 34.03], [3.73, 1.32, 33.15], [5.48, 9.16, 32.3], [5.46, 1.3, 31.43], [3.66, 7.52, 29.98], [3.76, 0.28, 29.94], [5.46, 2.14, 52.67], [5.48, 5.33, 52.67], [3.73, 6.36, 51.19], [3.73, 3.72, 50.34], [5.48, 6.34, 49.47], [5.48, 3.71, 48.62], [3.73, 4.74, 47.16], [3.73, 2.7, 47.12], [5.46, 6.17, 44.11], [5.49, 4.13, 44.09], [3.73, 5.16, 42.62], [3.73, 2.52, 41.76], [5.48, 5.15, 40.88], [5.48, 2.52, 40.03], [3.73, 3.55, 38.56], [3.73, 6.74, 38.53], [5.46, 4.97, 35.52], [5.49, 2.93, 35.49], [3.73, 3.96, 34.03], [3.78, 6.51, 33.24], [5.47, 3.94, 32.3], [5.47, 6.47, 31.45], [3.72, 2.32, 29.93], [3.8, 5.48, 29.94]], "relaxed_positions_A": [[9.67, 2.54, 7.81], [9.35, 2.39, 9.4], [1.53, 1.19, 10.39], [3.26, 8.94, 9.95], [7.12, 9.29, 10.87], [8.3, 1.27, 10.19], [9.12, 9.41, 10.43], [6.04, 0.76, 10.45], [2.52, 10.26, 10.83], [10.04, 3.36, 10.7], [5.94, 2.96, 10.78], [9.26, 7.38, 11.08], [1.59, 3.17, 11.37], [3.13, 7.12, 11.44], [4.11, 5.18, 11.16], [1.28, 5.75, 11.43], [1.41, 9.27, 11.79], [3.94, 0.55, 11.65], [10.34, 6.53, 12.13], [5.18, 4.01, 11.91], [9.27, 10.02, 12.48], [6.51, 0.93, 12.56], [9.12, 5.56, 12.97], [6.5, 4.78, 12.83], [7.01, 6.95, 12.94], [8.54, 3.48, 12.93], [7.82, 0.04, 13.34], [0.58, 7.41, 13.5], [4.26, 3.14, 13.19], [0.4, 3.26, 13.28], [4.77, 7.24, 13.28], [4.32, 0.97, 13.73], [0.82, 9.57, 13.82], [2.17, 1.36, 13.81], [2.98, 9.21, 14.06], [7.2, 9.11, 14.22], [8.5, 1.34, 14.31], [3.91, 7.88, 14.68], [1.31, 2.62, 14.67], [7.11, 6.54, 15.07], [8.59, 3.93, 15.07], [2.21, 3.93, 15.41], [3.02, 6.54, 15.41], [4.36, 4.36, 15.54], [0.88, 6.11, 15.54], [7.85, 5.23, 15.98], [4.83, 8.59, 15.97], [0.4, 1.87, 15.97], [0.74, 8.25, 15.98], [4.49, 2.21, 15.98], [6.97, 8.73, 16.41], [8.73, 1.74, 16.41], [9.16, 10.07, 16.54], [6.54, 0.4, 16.54], [6.54, 4.49, 16.88], [9.16, 5.98, 16.88], [5.23, 1.31, 17.28], [0.0, 9.16, 17.28], [3.93, 4.49, 17.69], [1.31, 5.98, 17.69], [3.93, 0.4, 18.03], [1.31, 10.07, 18.03], [1.74, 1.74, 18.16], [3.49, 8.73, 18.16], [2.62, 5.23, 18.59], [5.98, 2.21, 18.59], [9.73, 8.25, 18.59], [5.64, 8.59, 18.59], [10.07, 1.87, 18.59], [9.59, 6.11, 19.02], [6.11, 4.36, 19.02], [7.45, 6.54, 19.16], [8.25, 3.93, 19.16], [1.87, 3.93, 19.5], [3.36, 6.54, 19.5], [9.16, 2.62, 19.9], [6.54, 7.85, 19.9], [1.87, 1.31, 20.3], [3.36, 9.16, 20.3], [7.45, 9.16, 20.64], [8.25, 1.31, 20.64], [9.59, 9.59, 20.78], [6.11, 0.88, 20.78], [2.62, 10.47, 21.21], [10.07, 3.36, 21.21], [5.64, 7.11, 21.21], [5.98, 3.02, 21.21], [9.73, 7.45, 21.21], [1.74, 3.49, 21.64], [3.49, 6.97, 21.64], [3.93, 4.83, 21.78], [1.31, 5.64, 21.78], [1.25, 9.81, 22.11], [3.91, 0.76, 22.13], [10.46, 6.54, 22.48], [5.27, 3.95, 22.52], [9.12, 9.72, 22.92], [6.51, 0.8, 22.91], [9.21, 5.65, 23.31], [6.53, 4.87, 23.28], [6.97, 7.08, 23.4], [8.82, 3.52, 23.36], [7.82, 0.04, 23.82], [0.79, 7.39, 23.81], [4.63, 3.02, 23.92], [0.48, 3.4, 23.85], [4.85, 7.21, 23.72], [4.37, 0.75, 24.24], [0.89, 9.68, 24.26], [2.19, 1.24, 24.43], [2.98, 9.12, 24.08], [6.94, 9.2, 24.6], [8.71, 1.35, 24.59], [3.9, 7.93, 25.02], [1.3, 2.56, 25.22], [6.96, 6.62, 25.48], [8.72, 4.03, 25.54], [2.38, 3.81, 25.83], [3.09, 6.46, 25.6], [4.6, 4.36, 25.8], [1.05, 5.95, 25.55], [7.79, 5.35, 26.34], [4.55, 8.95, 26.22], [0.26, 1.86, 26.38], [0.86, 7.87, 26.47], [6.62, 9.35, 26.79], [8.53, 1.99, 26.66], [8.93, 9.36, 26.59], [6.59, 0.89, 26.27], [6.58, 4.33, 27.06], [9.12, 6.31, 27.11], [9.75, 8.0, 27.21], [10.13, 8.34, 28.93], [1.97, 7.4, 52.51], [1.99, 0.12, 52.51], [0.24, 1.15, 51.03], [0.24, 8.98, 50.18], [1.99, 1.14, 49.31], [1.98, 8.97, 48.46], [0.24, 10.0, 47.0], [0.24, 7.96, 46.96], [1.97, 0.96, 43.95], [2.0, 9.38, 43.93], [0.24, 10.41, 42.46], [0.24, 7.78, 41.6], [1.99, 10.41, 40.72], [1.98, 7.77, 39.87], [0.24, 8.81, 38.4], [0.24, 1.53, 38.37], [1.97, 10.23, 35.36], [2.0, 8.19, 35.33], [0.24, 9.22, 33.87], [0.25, 1.37, 33.01], [2.0, 9.21, 32.11], [2.0, 1.37, 31.25], [10.49, 7.36, 30.15], [0.27, 0.44, 29.71], [1.97, 2.16, 52.51], [1.99, 5.36, 52.51], [0.24, 6.38, 51.03], [0.24, 3.74, 50.18], [1.99, 6.37, 49.31], [1.98, 3.73, 48.46], [0.24, 4.77, 47.0], [0.24, 2.73, 46.96], [1.97, 6.19, 43.95], [2.0, 4.15, 43.93], [0.24, 5.18, 42.46], [0.24, 2.55, 41.6], [1.99, 5.17, 40.72], [1.98, 2.54, 39.87], [0.24, 3.57, 38.4], [0.24, 6.77, 38.37], [1.97, 5.0, 35.36], [2.0, 2.96, 35.33], [0.24, 3.99, 33.87], [0.26, 6.53, 32.94], [2.02, 3.96, 32.11], [2.18, 6.51, 31.26], [0.22, 2.47, 29.84], [0.58, 5.53, 29.55], [8.95, 7.4, 52.51], [8.97, 0.12, 52.51], [7.22, 1.15, 51.03], [7.22, 8.98, 50.18], [8.96, 1.14, 49.31], [8.96, 8.97, 48.46], [7.22, 10.0, 47.0], [7.22, 7.96, 46.96], [8.95, 0.96, 43.95], [8.97, 9.38, 43.93], [7.22, 10.41, 42.46], [7.22, 7.78, 41.6], [8.96, 10.41, 40.72], [8.96, 7.77, 39.87], [7.22, 8.81, 38.4], [7.22, 1.53, 38.37], [8.95, 10.23, 35.36], [8.97, 8.19, 35.33], [7.22, 9.22, 33.87], [7.22, 1.35, 33.0], [8.97, 9.24, 32.13], [8.99, 1.34, 31.28], [7.2, 7.5, 29.84], [7.26, 0.29, 29.8], [8.95, 2.16, 52.51], [8.97, 5.36, 52.51], [7.22, 6.38, 51.03], [7.22, 3.74, 50.18], [8.96, 6.37, 49.31], [8.96, 3.73, 48.46], [7.22, 4.77, 47.0], [7.22, 2.73, 46.96], [8.95, 6.19, 43.95], [8.97, 4.15, 43.93], [7.22, 5.18, 42.46], [7.22, 2.55, 41.6], [8.96, 5.17, 40.72], [8.96, 2.54, 39.87], [7.22, 3.57, 38.4], [7.22, 6.77, 38.37], [8.95, 5.0, 35.36], [8.97, 2.96, 35.33], [7.22, 3.99, 33.87], [7.11, 6.6, 33.13], [8.95, 3.96, 32.12], [8.7, 6.4, 31.49], [7.2, 2.34, 29.78], [7.24, 5.46, 29.84], [5.46, 7.4, 52.51], [5.48, 0.12, 52.51], [3.73, 1.15, 51.03], [3.73, 8.98, 50.18], [5.47, 1.14, 49.31], [5.47, 8.97, 48.46], [3.73, 10.0, 47.0], [3.73, 7.96, 46.96], [5.46, 0.96, 43.95], [5.48, 9.38, 43.93], [3.73, 10.41, 42.46], [3.73, 7.78, 41.6], [5.47, 10.41, 40.72], [5.47, 7.77, 39.87], [3.73, 8.81, 38.4], [3.73, 1.53, 38.37], [5.46, 10.23, 35.36], [5.48, 8.19, 35.33], [3.73, 9.22, 33.87], [3.73, 1.35, 33.01], [5.47, 9.21, 32.12], [5.45, 1.33, 31.28], [3.71, 7.56, 29.7], [3.76, 0.32, 29.76], [5.46, 2.16, 52.51], [5.48, 5.36, 52.51], [3.73, 6.38, 51.03], [3.73, 3.74, 50.18], [5.47, 6.37, 49.31], [5.47, 3.73, 48.46], [3.73, 4.77, 47.0], [3.73, 2.73, 46.96], [5.46, 6.19, 43.95], [5.48, 4.15, 43.93], [3.73, 5.18, 42.46], [3.73, 2.55, 41.6], [5.47, 5.17, 40.72], [5.47, 2.54, 39.87], [3.73, 3.57, 38.4], [3.73, 6.77, 38.37], [5.46, 5.0, 35.36], [5.48, 2.96, 35.33], [3.73, 3.99, 33.87], [3.75, 6.57, 33.04], [5.47, 3.96, 32.13], [5.44, 6.54, 31.27], [3.73, 2.37, 29.76], [3.88, 5.52, 29.7]], "largest_force_eV_per_A": 0.211}, "notes_on_the_results": {"warnings": ["Bi₄Ge₃O₁₂'s bare levels, and so the dipole, are those of its partly filled plane, and may be far from a real surface's. So may the line-up, where the crystals hardly bond.", "The joined cell has next to no gap in r²SCAN, so the offsets depend on how the states there are filled.", "The joined cell has rearranged, moving an atom of Ge in Bi₄Ge₃O₁₂ by 1.5 Å, and another search could end elsewhere.", "Alone, the slab of Bi₄Ge₃O₁₂ has rearranged, moving an atom of O by 2.0 Å. Its bare levels are that slab's, and the work is measured against it.", "The comparison with measurements had no search of the whole zone, and took every spin–orbit shift from r²SCAN, so it doesn't test how the edges of Bi₄Ge₃O₁₂ are found here."]}, "run_times": ["structure search with the learned potential PET-MAD and D3 (277 atoms): 1,239 s on 16 vCPUs (AMD EPYC).", "r²SCAN+rVV10 potentials and edges of a bulk crystal in our DFT code, 2 runs (8 to 38 atoms): 4 to 28 s each on 16 vCPUs (AMD EPYC).", "HSE06 band edges of a bulk crystal in our DFT code (38 atoms): 45 s on 60 vCPUs (AMD EPYC).", "HSE06 band edges of a bulk crystal in our DFT code (8 atoms): 6 s on 16 vCPUs (AMD EPYC).", "r²SCAN+rVV10 relaxation of a slab in our DFT code, 3 runs (133 to 277 atoms): 136 to 3,102 s each on 16 vCPUs (Intel Xeon).", "r²SCAN+rVV10 single point of a slab in our DFT code, 3 runs (133 to 277 atoms): 44 to 365 s each on 16 vCPUs (AMD EPYC).", "HSE06 band edges of Bi₄Ge₃O₁₂, at listed points and over the zone, in our DFT code (38 atoms): 43 s on 16 vCPUs (AMD EPYC).", "HSE06 band edges of Bi₄Ge₃O₁₂ over the zone, without and with spin–orbit coupling, each started from r²SCAN, in our DFT code (38 atoms): 4,048 s on 16 vCPUs (Intel Xeon).", "HSE06 band edges of TiS₃, at listed points and over the zone, in our DFT code (8 atoms): 8 s on 16 vCPUs (AMD EPYC)."]}